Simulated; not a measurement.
{"formula": "Ce2PdS4", "space_group": "Fdd2", "property": "band gap", "method": {"name": "HSE06, without phonons or spin–orbit coupling", "program": "dft", "known_error": "We have no test on such magnets, and in our tests on 44 magnetic insulators of 3d metals HSE06 missed the measured gap by 0.7 eV on average."}, "notes": ["HSE06's band edges were sought on its k-mesh, at points where the ground state's bands lie at or near their edges, and where its own levels pointed to a narrower gap. So a place that symmetry doesn't fix is usually taken from those bands, and is only rough.", "Coordinates of k are in the reciprocal axes of the conventional cell.", "The remaining notes are on the crystal's structure and ground state.", "r²SCAN leaves the 4f electron of trivalent Ce at the Fermi level, which can make an insulator a metal. A partly filled 4f shell has several states in r²SCAN, and a calculation can end in one that is up to 0.1 eV per atom above the lowest.", "r²SCAN can choose the wrong magnetic order, or give one to a crystal that really has none."], "caution": "The crystal's structure or ground state is in some doubt; see the notes after the results.", "structure": {"cell": {"a": 10.906, "b": 13.295, "c": 8.46}, "sites": [["Ce", "16b", 0.0486, 0.2265, 0], ["Pd", "8a", 0, 0, 0.1156], ["S", "16b", 0.0261, 0.1259, 0.7132], ["S", "16b", 0.0849, 0.1391, 0.2979]], "relaxed_in": "r²SCAN", "starting_structure": "a guess, made by putting other elements into another crystal's structure, and relaxing or resizing it with learned potentials"}, "values": {"band_gap_eV": 0.32, "gap_type": "indirect", "valence_top_at": "near k = (0, 0.67, 0.67)", "conduction_bottom_at": "near k = (0.96, 0.39, 0.04)", "least_direct_gap_eV": 0.38, "least_direct_gap_at": "near k = (0.96, 0.31, 0.04)", "sizes_of_the_largest_moments_within_atomic_spheres_μB": {"Ce": 0.56}}, "ground_state": {"method": "r²SCAN", "program": "dft", "energy_above_hull_meV_per_atom": 72, "band_gap_eV": 0.19, "magnetic_order": "antiferromagnetic"}, "notes_on_the_results": {"notes": ["At their nearest, the two edges' k-points lie 0.22 Å⁻¹ apart.", "The remaining notes are on the crystal's structure and ground state.", "Its Ce comes out tetravalent, with no moment, which is doubtful in a compound without N, O, F or Cl: in our tests Ce was trivalent in all 30 such compounds that had a gap and a measured structure, though most of their formulas ask for that. So the real crystal, if it exists, may have moments on Ce, and then a narrower gap or none, whatever the method's usual error."]}, "run_times": {"this_property": ["HSE06 single point with band energies, 5 runs (14 atoms, 3×3×3 k-mesh, spin-polarised): from 14 min (bands at 7 k-points) to 31 min (bands at 6 k-points) on 16 vCPUs (Intel Xeon), summing to 1.7 h.", "PBEsol+U single point, with its SCF unconverged, 2 runs (14 atoms, 16 k-points, spin-polarised): 6.3 to 9.1 min each on 4 vCPUs (Intel Xeon).", "PBEsol+U single point (14 atoms, 16 k-points, spin-polarised): 2.4 min on 16 vCPUs (Intel Xeon).", "PBEsol+U single point (14 atoms, 16 k-points, spin-polarised): 55 s on 4 vCPUs (Intel Xeon).", "PBEsol+U search for the lowest filling of the orbitals (14 atoms, 16 k-points, spin-polarised, light settings): 4.3 min on 4 vCPUs (Intel Xeon).", "Together these used 29 vCPU-hours."]}}